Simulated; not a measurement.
{"series": "Single impacts of Ar at 15 eV on a rearranged form of amorphous Al₂O₃ with F, along the normal", "what_changes": "the aim", "about": "These values are gathered from the members' own records, and the series may have further members that aren't given here. A pair of members is compared in the methods that have both. The methods disagree on it if two put it in opposite orders, each by more than any stated margin, and it's otherwise too close to tell if one is within that margin. Signs are counted likewise. A percentage is null where the mean size is within the margin. Agreement between methods doesn't show that they're right.", "quantities": [{"quantity": "the share of its energy that the projectile takes away, in %", "methods_and_checks": ["Each value is from one trajectory of a neutral atom into a slab at rest, by Born–Oppenheimer dynamics in VASP in the functional that is named. It hasn't been checked against measurements. The periodic cells are small, which can change what leaves and the damage. Such cells were tested against much larger ones with Ar, on a learned potential. Where either cell lost an atom off its top, both lost as many in about 70%. The counts of broken bonds differed by 28% of their mean. Bonds are judged by distance."], "members": [{"member": "a point 0.1 Å from the highest Al atom", "note": "In r²SCAN: The Ar is reflected, and keeps 0.84 eV (5.6% of its energy). Nothing else leaves within 267 fs. Once relaxed, atoms of the slab that have moved by over 1 Å: 1 Al and 1 F (the deepest began level with the host's top). The furthest move is 2.75 Å. Bonds between its remaining atoms that are broken: 2 Al–F. New ones: 2 Al–F (1.71 to 1.80 Å).", "r²SCAN": 5.6}, {"member": "a point 0.1 Å from the highest atom, which is F", "note": "In r²SCAN: The Ar is reflected, and keeps 0.31 eV (2.0% of its energy). Nothing else leaves within 452 fs. Once relaxed, atoms of the slab that have moved by over 1 Å: 1 Al and 1 F (the deepest began level with the host's top). The furthest move is 2.74 Å. Bonds between its remaining atoms that are broken: 2 Al–F. New ones: 2 Al–F (1.70 to 1.80 Å). Its own record lists a doubt.", "r²SCAN": 2.0}, {"member": "a point 0.1 Å from the middle of the widest gap between the top atoms", "note": "In r²SCAN: The Ar is reflected, and keeps 1.88 eV (12.5% of its energy). Nothing else leaves within 209 fs. No bond is left broken or new.", "r²SCAN": 12.5}, {"member": "point 1 of an evenly scattered sequence", "note": "In r²SCAN: The Ar is reflected, and keeps 2.59 eV (17.2% of its energy). Nothing else leaves within 253 fs. No bond is left broken or new.", "r²SCAN": 17.2}]}, {"quantity": "the projectile's greatest depth beneath the host's highest atom, in Å", "methods_and_checks": ["Each value is from one trajectory of a neutral atom into a slab at rest, by Born–Oppenheimer dynamics in VASP in the functional that is named. It hasn't been checked against measurements."], "members": [{"member": "a point 0.1 Å from the highest Al atom", "r²SCAN": -1.37}, {"member": "a point 0.1 Å from the highest atom, which is F", "note": "Its own record lists a doubt.", "r²SCAN": -0.76}, {"member": "a point 0.1 Å from the middle of the widest gap between the top atoms", "r²SCAN": 0.0}, {"member": "point 1 of an evenly scattered sequence", "r²SCAN": 0.0}]}, {"quantity": "the greatest kinetic energy of any of the slab's atoms, in eV", "methods_and_checks": ["Each value is from one trajectory of a neutral atom into a slab at rest, by Born–Oppenheimer dynamics in VASP in the functional that is named. It hasn't been checked against measurements."], "members": [{"member": "a point 0.1 Å from the highest Al atom", "r²SCAN": 7.91}, {"member": "a point 0.1 Å from the highest atom, which is F", "note": "Its own record lists a doubt.", "r²SCAN": 8.91}, {"member": "a point 0.1 Å from the middle of the widest gap between the top atoms", "r²SCAN": 3.9}, {"member": "point 1 of an evenly scattered sequence", "r²SCAN": 3.96}]}, {"quantity": "the potential energy at the step with the greatest force on the projectile, in eV", "methods_and_checks": ["Single points in VASP on structures from one r²SCAN trajectory for each member, counted from the slab at rest and the projectile far away. All the methods share those structures, and what an impact leaves is partly chance, so their agreement doesn't make a jump between members a trend. No such energy has been checked against a measurement."], "members": [{"member": "a point 0.1 Å from the highest Al atom", "r²SCAN": 4.2, "r²SCAN+rVV10": 4.11, "PBEsol": 3.94, "RPBE": 4.5}, {"member": "a point 0.1 Å from the highest atom, which is F", "note": "Its own record lists a doubt.", "r²SCAN": 6.16, "r²SCAN+rVV10": 6.09, "PBEsol": 5.83, "RPBE": 6.45}, {"member": "a point 0.1 Å from the middle of the widest gap between the top atoms", "r²SCAN": 9.17, "r²SCAN+rVV10": 9.02, "PBEsol": 8.79, "RPBE": 9.94}, {"member": "point 1 of an evenly scattered sequence", "r²SCAN": 5.45, "r²SCAN+rVV10": 5.27, "PBEsol": 5.1, "RPBE": 5.97}], "agreement": {"margin": 0.2, "all methods": {"on_each_member's_sign": {"agree": 4, "disagree": 0}, "on_each_pair's_order": {"agree": 6, "disagree": 0}}, "r²SCAN+rVV10 against r²SCAN": {"on_each_member's_sign": {"agree": 4, "disagree": 0}, "on_each_pair's_order": {"agree": 6, "disagree": 0}, "mean_difference": -0.123, "mean_absolute_difference_as_percent_of_the_mean_size": 2.0, "mean_absolute_difference_in_changes_between_members_as_percent_of_their_mean_size": 2.5}, "PBEsol against r²SCAN": {"on_each_member's_sign": {"agree": 4, "disagree": 0}, "on_each_pair's_order": {"agree": 6, "disagree": 0}, "mean_difference": -0.33, "mean_absolute_difference_as_percent_of_the_mean_size": 5.3, "mean_absolute_difference_in_changes_between_members_as_percent_of_their_mean_size": 2.4}, "RPBE against r²SCAN": {"on_each_member's_sign": {"agree": 4, "disagree": 0}, "on_each_pair's_order": {"agree": 6, "disagree": 0}, "mean_difference": 0.47, "mean_absolute_difference_as_percent_of_the_mean_size": 7.5, "mean_absolute_difference_in_changes_between_members_as_percent_of_their_mean_size": 10.6}}}, {"quantity": "the lasting energy of the relaxed slab and of all that left it, in eV", "methods_and_checks": ["Single points in VASP on structures from one r²SCAN trajectory for each member, counted from the slab at rest and the projectile far away. All the methods share those structures, and what an impact leaves is partly chance, so their agreement doesn't make a jump between members a trend. No such energy has been checked against a measurement. The periodic cells are small, which can change what leaves and the damage. Such cells were tested against much larger ones with Ar, on a learned potential. Where either cell lost an atom off its top, both lost as many in about 70%. The counts of broken bonds differed by 28% of their mean. Bonds are judged by distance."], "members": [{"member": "a point 0.1 Å from the highest Al atom", "r²SCAN": 1.37, "r²SCAN+rVV10": 1.34, "PBEsol": 1.29, "RPBE": 1.37}, {"member": "a point 0.1 Å from the highest atom, which is F", "note": "Its own record lists a doubt.", "r²SCAN": 1.36, "r²SCAN+rVV10": 1.34, "PBEsol": 1.26, "RPBE": 1.25}, {"member": "a point 0.1 Å from the middle of the widest gap between the top atoms", "note": "No bond is left broken or new."}, {"member": "point 1 of an evenly scattered sequence", "note": "No bond is left broken or new."}], "agreement": {"margin": 0.3, "all methods": {"on_each_member's_sign": {"agree": 2, "disagree": 0}, "on_each_pair's_order": {"agree": 0, "disagree": 0, "too_close_to_tell": 1}}, "r²SCAN+rVV10 against r²SCAN": {"on_each_member's_sign": {"agree": 2, "disagree": 0}, "on_each_pair's_order": {"agree": 0, "disagree": 0, "too_close_to_tell": 1}, "mean_difference": -0.025, "mean_absolute_difference_as_percent_of_the_mean_size": 1.8, "mean_absolute_difference_in_changes_between_members_as_percent_of_their_mean_size": null}, "PBEsol against r²SCAN": {"on_each_member's_sign": {"agree": 2, "disagree": 0}, "on_each_pair's_order": {"agree": 0, "disagree": 0, "too_close_to_tell": 1}, "mean_difference": -0.09, "mean_absolute_difference_as_percent_of_the_mean_size": 6.6, "mean_absolute_difference_in_changes_between_members_as_percent_of_their_mean_size": null}, "RPBE against r²SCAN": {"on_each_member's_sign": {"agree": 2, "disagree": 0}, "on_each_pair's_order": {"agree": 0, "disagree": 0, "too_close_to_tell": 1}, "mean_difference": -0.055, "mean_absolute_difference_as_percent_of_the_mean_size": 4.0, "mean_absolute_difference_in_changes_between_members_as_percent_of_their_mean_size": null}}}]}